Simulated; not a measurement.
{"material": "C2/m Ni₃Sn₄(100) on P4₁2₁2 SiO₂(101)", "family": "metals on semiconductors and insulators", "design": {"substrate": "SiO2 P4_12_12", "film": "Ni3Sn4", "fit": 1}, "method": "One abrupt interface between two stoichiometric slabs in vacuum, at 0 K, with the film strained to the substrate. Indices are on the axes of each space group's standard setting. Each crystal was relaxed beforehand in r²SCAN+rVV10 in VASP. The learned potential PET-MAD ranked its faces and endings, and with D3 chose the arrangement, and but for magnetic metals and some other magnets set the film's thinning and inner displacements and each slab's far face, which DFT holds as they are. r²SCAN+rVV10 in our DFT code (PAW, 480 eV, dipole correction) relaxed up to 6 Å on each side of the interface, and the same atoms of each slab alone, for up to three pairs of endings. The values are those of the pair with the highest work of separation less the cost of its two cuts, which is the potential's less what the bare slabs gain in DFT. That pair's bare film is then compared, by its shape, with a table, made once beforehand, of the substrates that this library's calculations relaxed for the same cut of its face. Here the most like of them lies clearly above the lowest in a cell that tiles this one, of those with no more paired anions. So the film is also started from that lowest slab, strained to fit, and relaxed and run in the same way as the search's. It ends 0.44 J/m² lower, so the work of separation, the film's bare levels and the dipole are that film's. Band edges are those of the unstrained bulk crystals in HSE06, plus any spin–orbit shift, lined up by the atoms' potentials in each slab's middle, and followed to the interface along any field there.", "check_against_measurements": {"summary": "The barriers were compared with published measurements on 249 pairs, whatever face was measured and with a pair's two barriers related by its measured gap, and were 0.45 eV off for electrons and 0.53 for holes (root mean square), with the largest misses on wide gaps. Their differences between two substrates under one metal beat predicting none, though for electrons only narrowly without the gaps of over 5 eV, but those between two metals on one substrate didn't: they were 0.44 eV off against 0.38, though 70% of those measured at 0.2 eV or more had the right sign. The works were compared with those of 62 pairs, mostly from liquid drops on ceramics or glass and then raised by 28% (the median by which the solid metals' calculated surface energies exceed their liquids' measured surface tensions), and were 0.76 J/m² too high on average, most of all on nitrides, SiC and diamond, and their differences were worse than predicting none (1.04 against 0.54 J/m²). The dipole is unchecked. Where two metals' barriers were calculated to differ by 0.65 eV or more, the measured difference was typically a third of that, so a ranking of metals is the calculation's, and may not hold in real contacts. The 25 electron barriers that were calculated at 0.6 eV or less, with 1.5 eV or more for holes, were 0.5 eV too low on average. About a fifth of the library was added after this comparison: most of its magnets, ordered alloys and semimetals, every crystal of over 24 atoms, and those with Pr, Nd or a noble gas. Eleven electron barriers with those metals, seven of them Cr's, were then 0.77 eV off, or 0.43 without Cr on BN, which was 2.2 eV too low. Three more were stopped unfinished.", "properties": {"electron barrier": {"bar": "missed, with an error in a change of substrate of 0.63 eV, against a bar of 0.40 and 1.31 for predicting no change", "least_change_taken_as_resolved": "0.65 eV"}, "hole barrier": {"bar": "missed, with an error in a change of substrate of 0.80 eV, against a bar of 0.40 and 1.71 for predicting no change", "least_change_taken_as_resolved": "0.8 eV"}}, "failed": {"a barrier's change between two metals on one substrate": "an error of 0.44 eV, against a bar of 0.40 and 0.38 for predicting no change", "work of separation": "an error in a change of 1.04 J/m², against a bar of 0.45 and 0.54 for predicting no change"}}, "known_limit": "Against measurements of liquid metals on crystals with a gap, this method's works of separation did worse than predicting no change. They are those of ideal, clean faces, and can be many times the measured ones, above all on diamond, SiC and nitrides.", "warnings": ["Nothing tests how far the two crystals would react in time, or whether this interface could be grown. Other faces, endings or oxygen contents can give very different values."], "caution": "Some of these results are doubtful; see the notes after them.", "substrate": {"formula": "SiO2", "space_group": "P4_12_12", "lattice_lengths_A": [4.954, 4.954, 6.855], "face": "(101)", "cells_in_the_ending": 1, "outer_planes_before_relaxing": "O, SiO at 1.5 Å, SiO₂ at 2.0 Å, SiO₂ at 2.5 Å", "on_the_relaxed_bare_face": "each element's outermost atom lies at a depth of 0.0 Å for O and 1.1 Å for Si", "hse06_gap_eV": 7.56, "r2scan_rvv10_gap_without_spin_orbit_coupling_eV": 6.27, "spin_orbit_coupling_included": false, "bare_ionisation_energy_eV": null, "bare_electron_affinity_eV": null}, "film": {"formula": "Ni3Sn4", "space_group": "C2/m", "lattice_lengths_A": [12.135, 4.041, 5.201], "face": "(100)", "cells_in_the_ending": 1, "outer_planes_before_relaxing": "Ni, Sn at 0.8 Å, Sn at 2.0 Å, Ni at 2.5 Å", "on_the_relaxed_bare_face": "each element's outermost atom lies at a depth of 0.0 Å for Ni and 0.4 Å for Sn", "note": "The lattice lengths are the unstrained crystal's, and the bare levels the strained film's.", "bare_work_function_eV": 4.36}, "fit": "2 cells of Ni₃Sn₄(100) on 1 of SiO₂(101), with [001] along [010], in 41.9 Å² and 88 atoms; the film is strained by +4.7% and −4.8% in the plane and +0.4% along its normal", "values": {"electron_barrier_eV": 3.48, "hole_barrier_eV": 4.07, "work_of_separation_J_per_m2": null, "shortest_distance_across_A": 1.95, "interface_dipole_eV": null}, "standard_errors": {"electron_barrier_eV": 0.09, "hole_barrier_eV": 0.09, "interface_dipole_eV": null}, "definitions": {"electron_barrier_eV": "The substrate's conduction edge less the Fermi level.", "hole_barrier_eV": "The Fermi level less the substrate's valence edge.", "work_of_separation_J_per_m2": "The energy to part the interface into two relaxed slabs, with the film still strained.", "shortest_distance_across_A": "The shortest distance between an atom of the substrate and one of the film.", "interface_dipole_eV": "How far joining raises the film's levels against the substrate's, from where a common vacuum level puts them.", "standard_errors": "Rough allowances for tied endings, a field in a slab, charge in r²SCAN's bands or a semimetal's gap on the k-mesh. They aren't statistical, and leave out the method's own error."}, "search": ["SiO₂ ends, before relaxing and in one cell of its face, in O, SiO at 1.5 Å, SiO₂ at 2.0 Å, SiO₂ at 2.5 Å", "Ni₃Sn₄ ends, before relaxing and in one cell of its face, in Ni, Sn at 0.8 Å, Sn at 2.0 Å, Ni at 2.5 Å"], "other_endings": null, "bonding": "shortest distance across 1.95 Å (Ni–O, the film's atom first); contacts within 1.17 times their covalent radii and 0.7 Å of both atoms' shortest: Ni–O 2.4 per nm² at 1.95 Å, Ni–Si 2.4 per nm² at 2.22 Å, Sn–O 2.4 per nm² at 2.27 Å", "structure": {"cell_A": [[4.954, 0.0, 0.0], [0.0, 8.458, 0.0], [0.0, 0.0, 44.8]], "symbols": "O Si O O Si O O Si O O Si O O Si O O Si O O Si O O Si O O Si O O Si O O Si O O Si O O Si O O Si O O Si O O Si O O Si O O Si O O Si O O Si O Sn Sn Ni Ni Sn Sn Ni Sn Sn Ni Ni Sn Sn Ni Sn Sn Ni Ni Sn Sn Ni Sn Sn Ni Ni Sn Sn Ni", "substrate_atoms": 60, "positions_from_the_learned_potential_A": [[3.91, 5.02, 6.8], [4.21, 5.91, 8.01], [3.92, 7.58, 7.95], [0.82, 5.94, 8.55], [1.11, 2.04, 8.87], [4.56, 1.63, 8.76], [2.12, 0.86, 8.76], [3.64, 0.25, 9.0], [3.33, 5.47, 9.37], [1.57, 3.47, 9.22], [1.78, 5.12, 9.51], [3.79, 8.3, 10.54], [1.32, 5.32, 11.03], [3.99, 0.32, 12.08], [3.65, 1.9, 12.08], [0.57, 0.08, 12.51], [0.96, 4.87, 12.52], [4.38, 4.38, 12.61], [1.91, 3.65, 12.99], [3.44, 3.16, 13.08], [3.05, 7.95, 13.09], [1.17, 6.13, 13.5], [1.51, 7.71, 13.52], [3.78, 2.69, 14.58], [1.3, 8.24, 15.03], [3.99, 3.22, 16.09], [3.65, 4.8, 16.12], [0.57, 2.98, 16.52], [0.96, 7.77, 16.54], [4.38, 7.28, 16.63], [1.91, 6.55, 17.0], [3.44, 6.06, 17.1], [3.05, 2.39, 17.11], [1.17, 0.57, 17.51], [1.51, 2.15, 17.54], [3.78, 5.59, 18.6], [1.3, 2.69, 19.05], [3.99, 6.12, 20.11], [3.65, 7.7, 20.13], [0.57, 5.88, 20.54], [0.96, 2.21, 20.55], [4.38, 1.73, 20.64], [1.91, 0.99, 21.02], [3.44, 0.5, 21.11], [3.05, 5.29, 21.12], [1.18, 3.47, 21.53], [1.51, 5.05, 21.54], [3.76, 0.08, 22.64], [1.3, 5.55, 23.06], [4.29, 0.42, 24.11], [4.1, 1.96, 24.5], [0.87, 8.37, 24.21], [1.15, 4.91, 24.53], [4.58, 4.49, 24.82], [2.13, 3.66, 24.76], [3.61, 3.28, 25.36], [3.39, 7.97, 25.19], [1.53, 6.14, 25.56], [1.77, 7.75, 25.4], [1.29, 0.02, 26.77], [3.78, 5.29, 38.0], [0.97, 3.17, 37.06], [3.42, 3.17, 36.32], [4.84, 5.29, 35.54], [2.36, 5.28, 35.11], [4.57, 3.17, 33.95], [0.9, 5.28, 33.06], [2.22, 7.4, 32.21], [4.39, 5.22, 31.07], [1.91, 5.27, 30.45], [3.29, 7.42, 29.79], [0.85, 3.22, 28.9], [3.22, 5.54, 27.98], [3.52, 3.18, 27.58], [3.78, 1.06, 38.0], [0.97, 7.4, 37.06], [3.42, 7.4, 36.32], [4.84, 1.06, 35.54], [2.36, 1.06, 35.11], [4.57, 7.4, 33.95], [0.9, 1.05, 33.06], [2.16, 3.16, 32.21], [4.39, 1.13, 31.04], [1.89, 1.04, 30.47], [3.29, 3.18, 29.94], [0.81, 7.34, 29.35], [2.92, 0.89, 28.04], [4.52, 7.58, 27.24]], "relaxed_positions_A": [[3.91, 5.02, 6.8], [4.21, 5.91, 8.01], [3.92, 7.58, 7.95], [0.82, 5.94, 8.55], [1.11, 2.04, 8.87], [4.56, 1.63, 8.76], [2.12, 0.86, 8.76], [3.64, 0.25, 9.0], [3.33, 5.47, 9.37], [1.57, 3.47, 9.22], [1.78, 5.12, 9.51], [3.79, 8.3, 10.54], [1.32, 5.32, 11.03], [3.99, 0.32, 12.08], [3.65, 1.9, 12.08], [0.57, 0.08, 12.51], [0.96, 4.87, 12.52], [4.38, 4.38, 12.61], [1.91, 3.65, 12.99], [3.44, 3.16, 13.08], [3.05, 7.95, 13.09], [1.17, 6.13, 13.5], [1.51, 7.71, 13.52], [3.78, 2.69, 14.58], [1.3, 8.24, 15.03], [3.99, 3.22, 16.09], [3.65, 4.8, 16.12], [0.57, 2.98, 16.52], [0.96, 7.77, 16.54], [4.38, 7.28, 16.63], [1.91, 6.55, 17.0], [3.44, 6.06, 17.1], [3.05, 2.39, 17.11], [1.17, 0.57, 17.51], [1.51, 2.15, 17.54], [3.78, 5.59, 18.6], [1.3, 2.69, 19.05], [3.99, 6.12, 20.11], [3.65, 7.7, 20.13], [0.57, 5.88, 20.54], [0.96, 2.21, 20.55], [4.38, 1.73, 20.64], [1.91, 0.99, 21.02], [3.44, 0.5, 21.11], [3.05, 5.29, 21.12], [1.17, 3.47, 21.52], [1.51, 5.05, 21.55], [3.76, 0.05, 22.62], [1.29, 5.56, 23.06], [4.23, 0.41, 24.12], [4.05, 1.96, 24.44], [0.82, 8.38, 24.25], [1.11, 4.9, 24.53], [4.53, 4.49, 24.75], [2.08, 3.64, 24.75], [3.57, 3.27, 25.34], [3.32, 7.98, 25.17], [1.48, 6.13, 25.56], [1.72, 7.73, 25.42], [1.28, -0.06, 26.83], [3.84, 5.33, 38.07], [1.04, 3.21, 37.12], [3.48, 3.21, 36.38], [4.9, 5.33, 35.6], [2.42, 5.33, 35.17], [4.64, 3.21, 34.02], [0.97, 5.32, 33.13], [2.31, 7.45, 32.29], [4.43, 5.25, 31.16], [1.96, 5.28, 30.54], [3.35, 7.44, 29.79], [0.89, 3.23, 28.97], [3.23, 5.49, 28.12], [3.63, 3.17, 27.56], [3.84, 1.1, 38.07], [1.04, 7.44, 37.12], [3.48, 7.44, 36.38], [4.9, 1.1, 35.6], [2.42, 1.1, 35.17], [4.64, 7.44, 34.02], [0.97, 1.09, 33.13], [2.24, 3.19, 32.29], [4.45, 1.18, 31.09], [1.95, 1.1, 30.51], [3.35, 3.25, 29.97], [0.87, 7.37, 29.52], [2.91, 0.92, 28.07], [4.58, 7.59, 27.44]], "largest_force_eV_per_A": 0.035}, "notes_on_the_results": {"warnings": ["The slab of SiO₂ carries a field, by which its levels are put 0.62 eV higher at the interface than in its middle. The values are less sure for that.", "Alone, the slab of SiO₂ has states deep in its gap, as a face that isn't fully reconstructed does. Its bare levels, the dipole and the work may therefore be far from a real surface's, and so may the line-up where the crystals hardly bond.", "Alone, the slab of Ni₃Sn₄ has rearranged, moving an atom of Ni by 2.6 Å. Its bare levels are that slab's, and the work is measured against it.", "The joined cell is the search's own, and wasn't started again from the lower bare film, so it may not be the lowest. A lower one would have a higher work, and could have another line-up and dipole.", "The comparison with measurements had each search's own bare slabs and joined cell, so it doesn't test a work that is found this way."], "why_null": "Values of bare_ionisation_energy_eV, bare_electron_affinity_eV, work_of_separation_J_per_m2, interface_dipole_eV and other_endings that aren't known to be sound are left out."}, "run_times": ["structure search with the learned potential PET-MAD and D3 (88 atoms): 341 s on 16 vCPUs (AMD EPYC).", "r²SCAN+rVV10 potentials and edges of a bulk crystal in our DFT code (12 atoms): 4 s on 16 vCPUs (AMD EPYC).", "HSE06 band edges of a bulk crystal in our DFT code (12 atoms): 8 s on 16 vCPUs (AMD EPYC).", "r²SCAN+rVV10 relaxation of a slab in our DFT code, 7 runs (28 to 88 atoms): 20 to 294 s each on 16 vCPUs (AMD EPYC, Intel Xeon).", "r²SCAN+rVV10 single point of a slab in our DFT code, 7 runs (28 to 88 atoms): 48 to 548 s each on 16 vCPUs (Intel Xeon).", "r²SCAN+rVV10 relaxation of the film that starts from the table's slab in our DFT code (28 atoms): 122 s on 16 vCPUs (Intel Xeon).", "r²SCAN+rVV10 single point of the film that starts from the table's slab in our DFT code (28 atoms): 192 s on 16 vCPUs (Intel Xeon).", "HSE06 band edges of SiO₂, at listed points and over the zone, in our DFT code (12 atoms): 13 s on 16 vCPUs (AMD EPYC)."]}